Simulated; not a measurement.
{"subject": "Segregation of Sn to the Σ5 (310)[001] symmetric tilt boundary of Mo (bcc)", "series": ["Guests at the Σ5 (310)[001] symmetric tilt boundary of Mo (bcc), in which the guest changes", "Sn at the grain boundaries of Mo (bcc), in which the boundary changes", "Sn at the Σ5 (310)[001] symmetric tilt boundary of bcc metals, in which the host changes"], "method": "Plane-wave PAW r²SCAN, at a cutoff of 450 eV, with no spin–orbit coupling, zero-point energy or entropy. The periodic cell has 130 sites and one guest for every 0.78 nm² of the boundary, 9.3 Å from its images. Its size is fixed, and its second boundary, whose atoms are held, is 13.2 Å away. The learned potential PET-MAD proposed forms at the boundary from 19 starts. r²SCAN relaxed 4 of those forms, mostly the likeliest to be lowest. The perfect crystal, in a cell of 128 sites, was searched likewise. The starts had the guest both on sites and in holes, and an atom that it replaces goes to the perfect crystal. A guest beside a vacancy wasn't tried, and a large one may lie lower there. Relaxations ran to 0.015 eV/Å, looser than the program's default, on 5 k-points with a Gaussian smearing of 0.25 eV. Each energy is a single point on 26 k-points, at a smearing of 0.15 eV, with a search for lower electronic states, extrapolated to no smearing. In those the program solves a few k-points and interpolates to the rest, which isn't its default, and the search's trials take a coarser mesh. The other cells' meshes are about as dense. The other methods are such single points on r²SCAN's lowest structures, scaled to their own volume of Mo: PBEsol (300 eV, lengths × 0.9932) and RPBE (300 eV, lengths × 1.008). Neighbours are an element's atoms up to 1.25 times as far as its nearest. A segregation energy is a form's energy less that of the guest's lowest form in the perfect crystal, so a negative one means that the boundary binds it. Whether the guest would dissolve or precipitate isn't tested.", "known_errors": "In our tests on 14 cases in metals, twice the area moved the lowest segregation energy by 0.04 eV on average (6% of the mean size, and at most 0.20 eV), and the change in the work of separation by 0.05 eV on average (5% of the mean size, and at most 0.39 eV). Harder searches on other potentials found a form over 0.05 eV lower, in the bulk or at the boundary, in none of 40 random cases, and on the faces in 1 of 40.", "lab_check": "This sort missed its lab check, of segregation energies in metals. Differences between guests' enthalpies in one metal were off by 0.43 eV, or 139% of their measured size. The median of three of our higher-energy boundaries stood for a polycrystal. Ours is the lowest site's energy at 0 K, while a measurement is made hot, and averages over many sites.", "clean_boundary": {"method": "r²SCAN", "crystal": "bcc", "sigma": 5, "disorientation_deg": 36.87, "energy_J_m2": 1.835, "excess_volume_A": 0.24, "work_of_separation_J_m2": 4.91, "roomiest_hole_radius_A": 2.19, "roomiest_hole_radius_in_the_bulk_A": 1.76, "repeat_in_coincidence_cells": 1, "found_by": "A search of 1,734 trials on interatomic potentials, ranked by the learned PET-MAD, varied the grains' slide, the boundary's number of atoms and its repeat, at the crystal's composition. r²SCAN relaxed the lowest candidates, and this is the lowest of those that ended soundly, or the simplest that ties with it."}, "in_the_perfect_crystal": [{"form": "in place of Mo", "r²SCAN": {"site_without_the_guest": {"neighbours": "14 Mo at a mean 2.91 Å", "Voronoi_volume_A3": 15.6}, "guest_to_neighbours_A": {"Mo": [2.8, 2.8, 2.8, 2.8, 2.8, 2.8, 2.8, 2.8, 3.14, 3.14, 3.14, 3.14, 3.14, 3.14]}, "guest_Voronoi_volume_A3": 16.5, "largest_move_of_the_host_A": 0.07, "guest_Bader_charge_e": -0.22}}], "at_the_boundary": [{"form": "in place of Mo, on the plane (the roomiest site)", "such_places_per_nm2": 6.37, "r²SCAN": {"site_without_the_guest": {"neighbours": "12 Mo at a mean 2.95 Å", "Voronoi_volume_A3": 17.3}, "guest_to_neighbours_A": {"Mo": [2.71, 2.71, 2.8, 2.8, 3.01, 3.01, 3.1, 3.1, 3.16, 3.16, 3.19, 3.19, 3.36, 3.37]}, "guest_Voronoi_volume_A3": 18.5, "largest_move_of_the_host_A": 0.12, "guest_Bader_charge_e": -0.22, "segregation_energy_eV": -0.65}}, {"form": "in place of Mo, 1.2 Å from the plane", "such_places_per_nm2": 12.74, "r²SCAN": {"site_without_the_guest": {"neighbours": "11 Mo at a mean 2.87 Å", "Voronoi_volume_A3": 16.4}, "guest_to_neighbours_A": {"Mo": [2.63, 2.74, 2.75, 2.79, 2.81, 2.82, 3.11, 3.11, 3.13, 3.13, 3.17, 3.18]}, "guest_Voronoi_volume_A3": 17.7, "largest_move_of_the_host_A": 0.14, "guest_Bader_charge_e": -0.25, "segregation_energy_eV": -0.46}}, {"form": "in place of Mo, 2.1 Å from the plane", "such_places_per_nm2": 12.74, "r²SCAN": {"site_without_the_guest": {"neighbours": "13 Mo at a mean 2.90 Å", "Voronoi_volume_A3": 16.0}, "guest_to_neighbours_A": {"Mo": [2.74, 2.74, 2.79, 2.82, 2.83, 2.85, 2.86, 3.01, 3.08, 3.1, 3.14, 3.18, 3.19]}, "guest_Voronoi_volume_A3": 17.3, "largest_move_of_the_host_A": 0.14, "guest_Bader_charge_e": -0.3, "segregation_energy_eV": -0.29}}, {"form": "in place of Mo, 3.1 Å from the plane (the tightest site)", "such_places_per_nm2": 12.74, "r²SCAN": {"site_without_the_guest": {"neighbours": "13 Mo at a mean 2.88 Å", "Voronoi_volume_A3": 15.6}, "guest_to_neighbours_A": {"Mo": [2.75, 2.78, 2.79, 2.81, 2.81, 2.81, 2.82, 2.82, 3.1, 3.12, 3.14, 3.15, 3.15, 3.32]}, "guest_Voronoi_volume_A3": 16.6, "largest_move_of_the_host_A": 0.12, "guest_Bader_charge_e": -0.23, "segregation_energy_eV": 0.06}}], "lowest_form": {"segregation_energy_eV": {"r²SCAN": -0.65, "PBEsol": -0.65, "RPBE": -0.67}, "agreement": "The methods agree on the sign. In r²SCAN, PBEsol and RPBE the boundary binds the guest. They span 0.02 eV, or 3% of the largest."}, "cohesion": {"method": "The cell is parted at the weakest cut that was found for the clean boundary (others may be as weak) by 13 Å of vacuum, with a dipole correction, and relaxed. The change in the work of separation is the guest's energy on the faces less that in its lowest form at the boundary (Rice and Wang's measure), so a positive one strengthens it and a negative one embrittles it. This is ideal brittle parting, with no plasticity, and it matters only as far as the guest gathers there. r²SCAN relaxed 2 of the potential's forms on the faces.", "lab_check": "This sort passed its lab check, of the sign of a guest's effect on cohesion in metals. Most of those measurements are loose, and the size of the change is unchecked.", "with_the_guest_in_its_lowest_form_on_or_just_under_either_face": {"form": "in place of Mo, 0.4 Å beyond the outermost plane of a face", "r²SCAN": {"site_without_the_guest": {"neighbours": "7 Mo at a mean 2.79 Å"}, "guest_off_that_site_A": 0.47, "guest_to_neighbours_A": {"Mo": [2.89, 2.89, 2.91, 2.92, 3.14, 3.14, 3.14, 3.33]}, "largest_move_of_the_host_A": 0.09, "guest_Bader_charge_e": -0.31, "change_in_work_function_eV": 0.09, "segregation_energy_eV": -2.88}, "change_in_work_of_separation_eV_per_guest": {"r²SCAN": -2.23, "PBEsol": -2.18, "RPBE": -2.12}, "at_this_coverage": {"r²SCAN": {"J_m2": -0.46, "percent_of_the_clean_work": -9.3}}, "agreement": "The methods agree on the sign. In r²SCAN, PBEsol and RPBE it lowers the work of separation of the boundary. They span 0.11 eV, or 5% of the largest."}, "with_the_guest_left_where_that_cut_finds_it": "the same form"}, "structure": {"about": "The lowest form at the boundary, relaxed in r²SCAN, in Å, from the guest outwards. The boundary is normal to z.", "cell": [[7.877, 4.982, 0.0], [-7.877, 4.982, 0.0], [0.0, 0.0, 26.391]], "atoms": "Sn 0.00 0.00 0.00; Mo 1.30 0.83 -2.23; Mo -1.29 0.83 2.23; Mo 1.21 -2.20 -1.24; Mo -1.21 -2.20 1.24; Mo -1.91 0.82 -2.18; Mo 1.91 0.82 2.18; Mo -0.42 2.82 -1.21; Mo 0.42 2.82 1.21; Mo -3.16 -0.15 -0.01; Mo 3.16 -0.15 0.01; Mo -1.99 -2.18 -1.20; Mo 1.99 -2.18 1.21; Mo -0.34 -1.17 -3.14; Mo 0.34 -1.16 3.14; Mo 2.73 2.80 -1.21; Mo -2.73 2.80 1.21; Mo 2.83 -1.16 -3.12; Mo -2.83 -1.16 3.13; Mo -0.32 1.82 -4.15; Mo 0.32 1.82 4.15; Mo 0.31 -4.17 2.11; Mo -0.31 -4.17 -2.11; Mo 3.49 -1.17 3.13; Mo -3.49 -1.17 -3.13; Mo 4.43 0.82 -2.10; Mo -4.43 0.82 2.11; Mo 4.33 -2.16 -1.19; Mo -4.33 -2.16 1.20; Mo 1.24 3.83 -3.12; Mo -1.24 3.84 3.12; Mo 1.25 -0.17 -5.13; Mo -1.25 -0.17 5.14; Mo 2.84 1.82 -4.15; Mo -2.84 1.82 4.15; Mo 1.26 -3.17 -4.13; Mo -1.26 -3.16 4.14; Mo -1.90 -0.17 -5.13; Mo 1.90 -0.17 5.13; Mo -5.04 0.81 -2.12; Mo 5.04 0.81 2.12; Mo -1.90 -3.17 -4.13; Mo 1.90 -3.17 4.13; Mo -3.47 1.82 -4.13; Mo 3.47 1.82 4.13; Mo -6.28 -0.14 0.00; Mo 6.29 -0.14 -0.01; Mo -0.32 -2.16 -6.10; Mo 0.32 -2.16 6.10; Mo 4.41 -0.17 -5.11; Mo -4.41 -0.17 5.11; Mo 5.98 -1.15 -3.12; Mo -5.98 -1.14 3.12; Mo 1.25 2.83 -6.11; Mo -1.25 2.83 6.11; Mo -1.90 2.82 -6.10; Mo 1.90 2.83 6.11; Mo 2.82 -2.16 -6.11; Mo -2.83 -2.16 6.11; Mo -0.33 0.82 -7.12; Mo 0.32 0.83 7.12; Mo -5.05 -0.17 -5.11; Mo 5.05 -0.16 5.11; Mo 3.47 -2.15 6.12; Mo -3.48 -2.16 -6.11; Mo 2.82 0.82 -7.12; Mo -2.83 0.83 7.12; Mo 3.47 0.83 7.11; Mo -3.48 0.83 -7.11; Mo 1.25 -1.17 -8.11; Mo -1.25 -1.17 8.11; Mo 1.25 -4.16 -7.11; Mo -1.25 -4.16 7.12; Mo -1.90 -1.17 -8.10; Mo 1.90 -1.17 8.11; Mo -0.33 3.82 -8.10; Mo 0.32 3.82 8.11; Mo 7.56 -0.17 -5.11; Mo -7.56 -0.16 5.11; Mo 4.40 -1.16 -8.10; Mo -4.40 -1.16 8.11; Mo 5.97 0.82 -7.11; Mo -5.98 0.82 7.11; Mo 1.25 1.83 -9.09; Mo -1.25 1.83 9.09; Mo -1.90 1.83 -9.09; Mo 1.90 1.83 9.09; Mo -5.05 -1.16 -8.10; Mo 5.05 -1.16 8.11; Mo -0.33 -3.15 -9.09; Mo 0.32 -3.15 9.09; Mo 2.82 -3.15 -9.09; Mo -2.82 -3.15 9.09; Mo -0.34 -0.18 -10.09; Mo 0.33 -0.18 10.09; Mo 4.40 1.83 -9.09; Mo -4.40 1.83 9.09; Mo 2.81 -0.18 -10.09; Mo -2.82 -0.18 10.09; Mo -3.49 -0.18 -10.09; Mo 3.48 -0.18 10.09; Mo 1.26 -2.15 -11.09; Mo -1.26 -2.15 11.09; Mo -0.32 2.83 -11.09; Mo -1.89 -2.15 -11.09; Mo 0.32 2.83 11.09; Mo 1.89 -2.15 11.09; Mo 5.96 -0.18 -10.09; Mo -5.97 -0.18 10.09; Mo 2.83 2.83 -11.09; Mo -2.84 2.83 11.09; Mo 6.63 -0.18 10.09; Mo -6.64 -0.18 -10.09; Mo 1.15 0.84 -12.00; Mo -1.15 0.84 12.00; Mo 4.41 -2.15 -11.09; Mo -4.41 -2.15 11.09; Mo -2.00 0.84 -12.00; Mo 2.00 0.84 12.00; Mo -0.42 -4.15 -12.00; Mo 0.42 -4.15 12.00; Mo 4.30 0.84 -12.00; Mo -4.31 0.84 12.00; Mo -5.15 0.84 -12.00; Mo 5.15 0.84 12.00; Mo 0.00 -1.20 -13.19; Mo 3.15 -1.20 -13.19; Mo -3.15 -1.20 -13.19; Mo 1.57 3.78 -13.19; Mo -1.58 3.78 -13.19"}, "run_times": ["relaxations with the learned potential PET-MAD, which propose the guest's sites, 3 runs (128 to 130 atoms): 87 to 94 s each on 16 vCPUs (AMD EPYC, Intel Xeon).", "r²SCAN relaxation, 11 runs (128 to 130 atoms): 177 to 552 s each on 8 vCPUs (AMD EPYC, Intel Xeon).", "r²SCAN single point, with a search for lower electronic states, in the DFT code, 2 runs (128 to 130 atoms): 340 to 596 s each on 16 vCPUs (AMD EPYC).", "r²SCAN single point, with a search for lower electronic states, in the DFT code (128 atoms): 39 s on one H100.", "PBEsol stresses of the perfect crystal, for its lattice, in the DFT code (1 atoms): 5 s on 16 vCPUs (AMD EPYC).", "PBEsol single point, with a search for lower electronic states, in the DFT code, 4 runs (128 to 130 atoms): 19 to 29 s each on one H200.", "PBEsol single point, with a search for lower electronic states, in the DFT code, 2 runs (128 to 130 atoms): 144 to 279 s each on 16 vCPUs (AMD EPYC).", "RPBE stresses of the perfect crystal, for its lattice, in the DFT code (1 atoms): 4 s on 16 vCPUs (AMD EPYC).", "RPBE single point, with a search for lower electronic states, in the DFT code, 4 runs (128 to 130 atoms): 15 to 44 s each on one H200.", "RPBE single point, with a search for lower electronic states, in the DFT code, 2 runs (128 to 130 atoms): 100 to 261 s each on 16 vCPUs (AMD EPYC).", "r²SCAN single point, with a search for lower electronic states, in the DFT code, 6 runs (130 atoms): 42 to 69 s each on one H200.", "r²SCAN relaxation (130 atoms): 14 s on one H200.", "r²SCAN relaxation, 2 runs (130 to 131 atoms): 21 to 22 s each on one H100."]}